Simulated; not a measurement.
{"material": "P6₃/mmc SrCuAs(10-10) on Pa-3 ZnSe₂(100)", "family": "junctions of semiconductors and insulators", "design": {"substrate": "ZnSe2", "film": "SrCuAs", "fit": 1}, "method": "One abrupt interface between two stoichiometric slabs in vacuum, at 0 K, with the film strained to the substrate. Indices are on the axes of each space group's standard setting. Each crystal was relaxed beforehand in r²SCAN+rVV10 in VASP. The learned potential PET-MAD ranked its faces and endings, and with D3 chose the arrangement, and but for magnetic metals and some other magnets set the film's thinning and inner displacements and each slab's far face, which DFT holds as they are. r²SCAN+rVV10 in our DFT code (PAW, 480 eV, dipole correction) relaxed up to 6 Å on each side of the interface, and the same atoms of each slab alone, for up to three pairs of endings. The values are those of the pair with the highest work of separation less the cost of its two cuts, which is the potential's less what the bare slabs gain in DFT. Band edges are those of the unstrained bulk crystals in HSE06, plus any spin–orbit shift from r²SCAN in VASP, lined up by the atoms' potentials in each slab's middle, and followed to the interface along any field there.", "check_against_measurements": {"summary": "The valence offsets were compared with published measurements on 103 pairs, whatever face was measured, and the conduction offsets on 40, many of them derived from measured gaps. They were 0.91 and 0.93 eV off (root mean square). Half of the valence offsets were within 0.38 eV, but 19 missed by over 1 eV, and the worst by 3.9 eV. Sorted afterwards, those with a face that is said to be made neutral by a partly filled plane, or with a warning of a field, did no better than predicting no change, and those with a gap of over 6 eV were about 1.2 eV off. The work and the dipole are unchecked. About a fifth of the library was added after this comparison: most of its magnets, ordered alloys and semimetals, every crystal of over 24 atoms, and those with Pr, Nd or a noble gas.", "properties": {"valence offset": {"bar": "missed, with a mean error in a change of 0.92 eV, against a bar of 0.35 and 1.76 for predicting no change", "least_change_taken_as_resolved": "0.95 eV"}, "conduction offset": {"bar": "missed, with a mean error in a change of 0.70 eV, against a bar of 0.35 and 1.42 for predicting no change", "least_change_taken_as_resolved": "0.95 eV"}}}, "warnings": ["Nothing tests how far the two crystals would react in time, or whether this interface could be grown. Other faces, endings or oxygen contents can give very different values."], "caution": "Some of these results are doubtful; see the notes after them.", "substrate": {"formula": "ZnSe2", "space_group": "Pa-3", "lattice_lengths_A": [6.28, 6.28, 6.28], "face": "(100)", "cells_in_the_ending": 1, "outer_planes_before_relaxing": "Se₂, Zn₂ at 0.7 Å, Se₂ at 1.4 Å", "on_the_relaxed_bare_face": "each element's outermost atom lies at a depth of 0.0 Å for Se and 1.0 Å for Zn", "hse06_gap_eV": 1.65, "r2scan_rvv10_gap_without_spin_orbit_coupling_eV": 1.12, "spin_orbit_coupling_included": true, "bare_ionisation_energy_eV": 5.35, "bare_electron_affinity_eV": 3.7}, "film": {"formula": "SrCuAs", "space_group": "P6_3/mmc", "lattice_lengths_A": [4.242, 4.242, 8.512], "face": "(10-10)", "cells_in_the_ending": 1, "outer_planes_before_relaxing": "Cu, As at 1.2 Å, Sr₂ at 2.4 Å", "on_the_relaxed_bare_face": "each element's outermost atom lies at a depth of 0.0 Å for Cu, 0.7 Å for As and 2.0 Å for Sr", "note": "The lattice lengths are the unstrained crystal's, and the bare levels the strained film's.", "hse06_gap_eV": 0.52, "r2scan_rvv10_gap_without_spin_orbit_coupling_eV": 0.11, "spin_orbit_coupling_included": true, "bare_ionisation_energy_eV": 3.66, "bare_electron_affinity_eV": 3.13}, "fit": "2 cells of SrCuAs(10-10) on 2 of ZnSe₂(100), with [0001] along [011], in 78.9 Å² and 168 atoms; the film is strained by +4.7% and +4.3% in the plane and −1.9% along its normal", "values": {"valence_offset_eV": 1.16, "conduction_offset_eV": 0.03, "work_of_separation_J_per_m2": 0.87, "shortest_distance_across_A": 2.36, "interface_dipole_eV": -0.54, "alignment": "between types I and II, as the two conduction edges are nearly level"}, "standard_errors": {"valence_offset_eV": 0.2, "conduction_offset_eV": 0.2, "interface_dipole_eV": 0.2}, "definitions": {"valence_offset_eV": "The film's valence edge less the substrate's.", "conduction_offset_eV": "The film's conduction edge less the substrate's.", "work_of_separation_J_per_m2": "The energy to part the interface into two relaxed slabs, with the film still strained.", "shortest_distance_across_A": "The shortest distance between an atom of the substrate and one of the film.", "interface_dipole_eV": "How far joining raises the film's levels against the substrate's, from where a common vacuum level puts them.", "standard_errors": "Rough allowances for tied endings, a field in a slab, charge in r²SCAN's bands or a semimetal's gap on the k-mesh. They aren't statistical, and leave out the method's own error."}, "search": ["the learned potential PET-MAD, with D3's dispersion, relaxed 32 placings, and has a work of separation of 0.93 J/m² for this one", "ZnSe₂ ends, before relaxing and in one cell of its face, in Se₂, Zn₂ at 0.7 Å, Se₂ at 1.4 Å", "SrCuAs ends, before relaxing and in one cell of its face, in Cu, As at 1.2 Å, Sr₂ at 2.4 Å"], "other_endings": [], "bonding": "shortest distance across 2.36 Å (Cu–Se, the film's atom first); contacts within 1.17 times their covalent radii and 0.7 Å of both atoms' shortest: Cu–Se 5.1 per nm² at 2.36–2.65 Å, Cu–Zn 3.8 per nm² at 2.44–2.86 Å, As–Zn 1.3 per nm² at 2.58 Å, Sr–Se 2.5 per nm² at 3.23–3.26 Å", "structure": {"cell_A": [[6.28, 6.28, 0.0], [-6.28, 6.28, 0.0], [0.0, 0.0, 60.48]], "symbols": "Se Se Zn Zn Se Se Se Se Zn Zn Se Se Se Se Zn Zn Se Se Se Se Zn Zn Se Se Se Se Zn Zn Se Se Se Se Zn Zn Se Se Se Se Zn Zn Se Se Se Se Zn Zn Se Se Se Se Zn Zn Se Se Se Se Zn Zn Se Se Se Se Zn Zn Se Se Se Se Zn Zn Se Se Se Se Zn Zn Se Se Se Se Zn Zn Se Se Se Se Zn Zn Se Se Se Se Zn Zn Se Se Cu As Sr Sr Cu As Cu As Sr Sr Cu As Cu As Sr Sr Cu As Cu As Sr Sr Cu As Cu As Sr Sr Cu As Cu As Sr Sr As Cu Cu As Sr Sr Cu As Cu As Sr Sr Cu As Cu As Sr Sr Cu As Cu As Sr Sr Cu As Cu As Sr Sr Cu As Cu As Sr Sr As Cu", "substrate_atoms": 96, "positions_from_the_learned_potential_A": [[3.84, 3.96, 6.99], [-0.7, 7.1, 6.99], [-0.21, 3.19, 7.96], [-2.92, 6.32, 7.95], [2.44, 2.52, 8.28], [0.7, 5.67, 8.28], [3.85, 5.58, 10.27], [-0.7, 8.72, 10.27], [-6.21, 6.25, 10.79], [3.08, 3.11, 10.78], [-3.83, 6.97, 11.57], [0.69, 3.83, 11.57], [3.82, 3.82, 13.32], [-0.68, 6.96, 13.32], [0.0, 3.14, 14.01], [-3.14, 6.28, 14.01], [2.46, 2.46, 14.69], [0.68, 5.6, 14.69], [3.82, 5.6, 16.46], [-0.68, 8.74, 16.46], [0.0, 0.0, 17.15], [3.14, 3.14, 17.15], [-3.82, 6.96, 17.83], [0.68, 3.82, 17.83], [3.82, 3.82, 19.6], [-0.68, 6.96, 19.6], [0.0, 3.14, 20.29], [-3.14, 6.28, 20.29], [2.46, 2.46, 20.97], [0.68, 5.6, 20.97], [3.82, 5.6, 22.74], [-0.68, 8.74, 22.74], [0.0, 0.0, 23.43], [3.14, 3.14, 23.43], [-3.82, 6.96, 24.11], [0.68, 3.82, 24.11], [3.8, 3.83, 25.91], [-0.68, 6.95, 25.95], [0.01, 3.18, 26.61], [-3.09, 6.27, 26.55], [-3.81, 8.74, 27.29], [0.67, 5.66, 27.4], [3.87, 5.68, 29.04], [-0.71, 8.91, 29.2], [-6.18, 6.31, 29.34], [2.98, 3.41, 29.61], [-3.86, 6.91, 30.42], [0.75, 3.3, 30.7], [-2.44, 3.96, 6.99], [-0.7, 0.82, 6.99], [-0.21, 9.47, 7.96], [3.36, 6.32, 7.95], [2.44, 8.8, 8.28], [-5.58, 5.67, 8.28], [-2.43, 5.58, 10.27], [-0.7, 2.44, 10.27], [0.07, 6.25, 10.79], [3.08, 9.39, 10.78], [2.45, 6.97, 11.57], [0.69, 10.11, 11.57], [-2.46, 3.82, 13.32], [5.6, 6.96, 13.32], [0.0, 9.42, 14.01], [3.14, 6.28, 14.01], [2.46, 8.74, 14.69], [0.68, 11.88, 14.69], [-2.46, 5.6, 16.46], [-0.68, 2.46, 16.46], [0.0, 6.28, 17.15], [-3.14, 3.14, 17.15], [2.46, 6.96, 17.83], [0.68, 10.1, 17.83], [-2.46, 3.82, 19.6], [5.6, 6.96, 19.6], [0.0, 9.42, 20.29], [3.14, 6.28, 20.29], [2.46, 8.74, 20.97], [0.68, 11.88, 20.97], [-2.46, 5.6, 22.74], [-0.68, 2.46, 22.74], [0.0, 6.28, 23.43], [-3.14, 3.14, 23.43], [2.46, 6.96, 24.11], [0.68, 10.1, 24.11], [-2.45, 3.83, 25.86], [-0.69, 0.7, 25.84], [-0.07, 9.41, 26.44], [3.14, 6.27, 26.56], [2.38, 8.74, 27.12], [-5.56, 5.57, 27.09], [-2.43, 5.53, 29.12], [-0.76, 2.4, 28.97], [-0.21, 6.55, 29.84], [3.04, 9.44, 29.38], [2.62, 7.14, 30.43], [0.78, 10.32, 30.43], [-0.27, 0.66, 53.49], [-1.84, 2.22, 52.76], [1.31, 2.23, 51.49], [4.43, 5.36, 51.49], [-4.98, 5.37, 50.35], [-1.83, 8.5, 50.43], [2.87, 3.8, 49.19], [-0.27, 0.66, 49.18], [-0.27, 3.8, 47.98], [2.87, 6.94, 47.98], [-0.27, 0.65, 46.77], [2.87, 3.79, 46.76], [1.3, 5.36, 45.58], [-1.84, 2.23, 45.59], [1.3, 2.23, 44.37], [4.44, 5.36, 44.38], [-4.98, 5.36, 43.16], [-1.84, 8.5, 43.16], [2.87, 3.79, 41.98], [-0.27, 0.66, 41.98], [-0.27, 3.8, 40.77], [2.87, 6.94, 40.77], [-0.27, 0.65, 39.56], [2.87, 3.79, 39.56], [1.3, 5.36, 38.38], [-1.84, 2.23, 38.38], [1.28, 2.21, 37.17], [4.46, 5.38, 37.16], [-4.99, 5.36, 35.93], [-1.83, 8.51, 35.99], [2.87, 3.77, 34.89], [-0.27, 0.66, 34.75], [-0.29, 3.81, 33.6], [2.91, 6.96, 33.59], [2.97, 3.93, 32.54], [1.2, 5.51, 31.52], [-3.41, 3.8, 53.49], [-4.98, 5.36, 52.76], [-1.83, 5.37, 51.49], [1.29, 8.5, 51.49], [-1.84, 2.23, 50.35], [1.3, 5.36, 50.43], [-0.27, 6.94, 49.19], [-3.41, 3.8, 49.18], [-3.41, 6.94, 47.98], [-0.26, 10.07, 47.98], [-3.41, 3.79, 46.77], [-0.27, 6.93, 46.76], [-1.84, 8.5, 45.58], [-4.98, 5.37, 45.59], [-1.84, 5.37, 44.37], [1.3, 8.51, 44.38], [-1.84, 2.22, 43.16], [1.3, 5.36, 43.16], [-0.27, 6.93, 41.98], [-3.41, 3.8, 41.98], [-3.41, 6.94, 40.77], [-0.26, 10.07, 40.77], [-3.41, 3.79, 39.56], [-0.27, 6.93, 39.56], [-1.84, 8.5, 38.38], [-4.98, 5.37, 38.38], [-1.86, 5.35, 37.17], [1.31, 8.53, 37.16], [-1.84, 2.23, 35.95], [1.31, 5.36, 35.99], [-0.27, 6.92, 34.9], [-3.41, 3.79, 34.75], [-3.45, 6.93, 33.58], [-0.24, 10.08, 33.47], [-0.43, 6.95, 32.54], [-2.0, 8.49, 31.37]], "relaxed_positions_A": [[3.84, 3.96, 6.99], [-0.7, 7.1, 6.99], [-0.21, 3.19, 7.96], [-2.92, 6.32, 7.95], [2.44, 2.52, 8.28], [0.7, 5.67, 8.28], [3.85, 5.58, 10.27], [-0.7, 8.72, 10.27], [-6.21, 6.25, 10.79], [3.08, 3.11, 10.78], [-3.83, 6.97, 11.57], [0.69, 3.83, 11.57], [3.82, 3.82, 13.32], [-0.68, 6.96, 13.32], [0.0, 3.14, 14.01], [-3.14, 6.28, 14.01], [2.46, 2.46, 14.69], [0.68, 5.6, 14.69], [3.82, 5.6, 16.46], [-0.68, 8.74, 16.46], [0.0, 0.0, 17.15], [3.14, 3.14, 17.15], [-3.82, 6.96, 17.83], [0.68, 3.82, 17.83], [3.82, 3.82, 19.6], [-0.68, 6.96, 19.6], [0.0, 3.14, 20.29], [-3.14, 6.28, 20.29], [2.46, 2.46, 20.97], [0.68, 5.6, 20.97], [3.82, 5.6, 22.74], [-0.68, 8.74, 22.74], [0.0, 0.0, 23.43], [3.14, 3.14, 23.43], [-3.82, 6.96, 24.11], [0.68, 3.82, 24.11], [3.82, 3.82, 25.91], [-0.67, 6.93, 25.95], [0.01, 3.17, 26.66], [-3.08, 6.27, 26.59], [-3.79, 8.73, 27.32], [0.68, 5.61, 27.38], [3.88, 5.66, 29.04], [-0.69, 8.88, 29.17], [-6.18, 6.34, 29.34], [3.02, 3.4, 29.68], [-3.87, 6.98, 30.43], [0.78, 3.37, 30.75], [-2.44, 3.96, 6.99], [-0.7, 0.82, 6.99], [-0.21, 9.47, 7.96], [3.36, 6.32, 7.95], [2.44, 8.8, 8.28], [-5.58, 5.67, 8.28], [-2.43, 5.58, 10.27], [-0.7, 2.44, 10.27], [0.07, 6.25, 10.79], [3.08, 9.39, 10.78], [2.45, 6.97, 11.57], [0.69, 10.11, 11.57], [-2.46, 3.82, 13.32], [5.6, 6.96, 13.32], [0.0, 9.42, 14.01], [3.14, 6.28, 14.01], [2.46, 8.74, 14.69], [0.68, 11.88, 14.69], [-2.46, 5.6, 16.46], [-0.68, 2.46, 16.46], [0.0, 6.28, 17.15], [-3.14, 3.14, 17.15], [2.46, 6.96, 17.83], [0.68, 10.1, 17.83], [-2.46, 3.82, 19.6], [5.6, 6.96, 19.6], [0.0, 9.42, 20.29], [3.14, 6.28, 20.29], [2.46, 8.74, 20.97], [0.68, 11.88, 20.97], [-2.46, 5.6, 22.74], [-0.68, 2.46, 22.74], [0.0, 6.28, 23.43], [-3.14, 3.14, 23.43], [2.46, 6.96, 24.11], [0.68, 10.1, 24.11], [-2.45, 3.83, 25.86], [-0.69, 0.7, 25.82], [-0.05, 9.39, 26.5], [3.1, 6.23, 26.6], [2.38, 8.73, 27.13], [-5.55, 5.58, 27.09], [-2.43, 5.51, 29.18], [-0.77, 2.39, 28.95], [-0.34, 6.57, 30.09], [3.05, 9.41, 29.41], [2.61, 7.13, 30.43], [0.74, 10.33, 30.44], [-0.27, 0.67, 53.56], [-1.84, 2.24, 52.82], [1.32, 2.25, 51.55], [4.44, 5.37, 51.55], [-4.97, 5.38, 50.41], [-1.83, 8.52, 50.49], [2.88, 3.81, 49.25], [-0.26, 0.67, 49.24], [-0.26, 3.81, 48.04], [2.88, 6.95, 48.04], [-0.26, 0.67, 46.83], [2.88, 3.81, 46.83], [1.31, 5.38, 45.65], [-1.83, 2.24, 45.65], [1.31, 2.24, 44.44], [4.45, 5.38, 44.44], [-4.97, 5.38, 43.23], [-1.83, 8.52, 43.23], [2.88, 3.81, 42.04], [-0.26, 0.67, 42.05], [-0.26, 3.81, 40.83], [2.88, 6.95, 40.84], [-0.26, 0.67, 39.62], [2.88, 3.81, 39.62], [1.31, 5.38, 38.44], [-1.83, 2.24, 38.44], [1.28, 2.21, 37.24], [4.47, 5.39, 37.22], [-4.98, 5.37, 36.01], [-1.82, 8.54, 36.04], [2.87, 3.79, 34.96], [-0.26, 0.67, 34.79], [-0.29, 3.8, 33.66], [2.96, 7.01, 33.65], [2.96, 3.91, 32.59], [1.25, 5.52, 31.6], [-3.41, 3.81, 53.56], [-4.98, 5.38, 52.82], [-1.82, 5.39, 51.55], [1.3, 8.51, 51.55], [-1.84, 2.24, 50.41], [1.31, 5.38, 50.49], [-0.26, 6.95, 49.25], [-3.4, 3.81, 49.24], [-3.4, 6.95, 48.04], [-0.26, 10.09, 48.04], [-3.4, 3.81, 46.83], [-0.26, 6.95, 46.83], [-1.83, 8.52, 45.65], [-4.97, 5.38, 45.65], [-1.83, 5.38, 44.44], [1.31, 8.52, 44.44], [-1.83, 2.24, 43.23], [1.31, 5.38, 43.23], [-0.26, 6.95, 42.04], [-3.4, 3.81, 42.05], [-3.4, 6.95, 40.83], [-0.26, 10.09, 40.84], [-3.4, 3.81, 39.62], [-0.26, 6.95, 39.62], [-1.83, 8.52, 38.44], [-4.97, 5.38, 38.44], [-1.87, 5.35, 37.24], [1.33, 8.54, 37.23], [-1.83, 2.24, 36.02], [1.32, 5.38, 36.04], [-0.28, 6.94, 35.01], [-3.41, 3.81, 34.79], [-3.47, 6.93, 33.64], [-0.2, 10.12, 33.56], [-0.38, 6.99, 32.64], [-1.95, 8.49, 31.47]], "largest_force_eV_per_A": 0.071}, "notes_on_the_results": {"warnings": ["In the slab of SrCuAs, the elements' potentials have shifted from the bulk's by amounts that differ by 0.46 eV, and their mean places its edges.", "In r²SCAN's narrower gaps the two crystals' bands overlap, so charge that passes between them may make the offsets too small."]}, "run_times": ["structure search with the learned potential PET-MAD and D3 (168 atoms): 330 s on 16 vCPUs (AMD EPYC).", "r²SCAN+rVV10 potentials and edges of a bulk crystal in our DFT code, 2 runs (6 to 12 atoms): 4 to 8 s each on 16 vCPUs (AMD EPYC).", "HSE06 band edges of a bulk crystal in our DFT code, 2 runs (6 to 12 atoms): 10 to 35 s each on 16 vCPUs (AMD EPYC, Intel Xeon).", "r²SCAN+rVV10 relaxation of a slab in our DFT code, 3 runs (72 to 168 atoms): 69 to 1,311 s each on 16 vCPUs (AMD EPYC, Intel Xeon).", "r²SCAN+rVV10 single point of a slab in our DFT code (168 atoms): 545 s on 60 vCPUs (Intel Xeon).", "r²SCAN+rVV10 single point of a slab in our DFT code, 2 runs (72 to 96 atoms): 151 to 164 s each on 16 vCPUs (Intel Xeon)."]}